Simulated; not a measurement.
{"material": "P6₃/mmc MoS₂(0001) on I-42d AgAlS₂(101)", "family": "junctions of semiconductors and insulators", "design": {"substrate": "AgAlS2", "film": "MoS2", "fit": 1}, "method": "One abrupt interface between two stoichiometric slabs in vacuum, at 0 K, with the film strained to the substrate. Indices are on the axes of each space group's standard setting. Each crystal was relaxed beforehand in r²SCAN+rVV10 in VASP. The learned potential PET-MAD ranked its faces and endings, and with D3 chose the arrangement, and but for magnetic metals and some other magnets set the film's thinning and inner displacements and each slab's far face, which DFT holds as they are. r²SCAN+rVV10 in our DFT code (PAW, 480 eV, dipole correction) relaxed up to 6 Å on each side of the interface, and the same atoms of each slab alone, for up to three pairs of endings. The values are those of the pair with the highest work of separation less the cost of its two cuts, which is the potential's less what the bare slabs gain in DFT. Band edges are those of the unstrained bulk crystals in HSE06, plus any spin–orbit shift from r²SCAN in VASP, lined up by the atoms' potentials in each slab's middle, and followed to the interface along any field there.", "check_against_measurements": {"summary": "The valence offsets were compared with published measurements on 103 pairs, whatever face was measured, and the conduction offsets on 40, many of them derived from measured gaps. They were 0.91 and 0.93 eV off (root mean square). Half of the valence offsets were within 0.38 eV, but 19 missed by over 1 eV, and the worst by 3.9 eV. Sorted afterwards, those with a face that is said to be made neutral by a partly filled plane, or with a warning of a field, did no better than predicting no change, and those with a gap of over 6 eV were about 1.2 eV off. The work and the dipole are unchecked. About a fifth of the library was added after this comparison: most of its magnets, ordered alloys and semimetals, every crystal of over 24 atoms, and those with Pr, Nd or a noble gas.", "properties": {"valence offset": {"bar": "missed, with a mean error in a change of 0.92 eV, against a bar of 0.35 and 1.76 for predicting no change", "least_change_taken_as_resolved": "0.95 eV"}, "conduction offset": {"bar": "missed, with a mean error in a change of 0.70 eV, against a bar of 0.35 and 1.42 for predicting no change", "least_change_taken_as_resolved": "0.95 eV"}}}, "known_limit": "Our DFT code often warns that a k-mesh, which is shifted off Γ, lacks the crystal's symmetry. For 107 bulk crystals with that warning, the HSE06 gaps were within 0.1 eV of VASP's. Its effect on the slabs is untested.", "warnings": ["Nothing tests how far the two crystals would react in time, or whether this interface could be grown. Other faces, endings or oxygen contents can give very different values."], "substrate": {"formula": "AgAlS2", "space_group": "I-42d", "lattice_lengths_A": [5.707, 5.707, 10.278], "face": "(101)", "cells_in_the_ending": 1, "outer_planes_before_relaxing": "Ag, S at 0.6 Å, Ag at 1.2 Å, S at 2.1 Å", "on_the_relaxed_bare_face": "each element's outermost atom lies at a depth of 0.0 Å for S, 0.4 Å for Ag and 2.0 Å for Al", "hse06_gap_eV": 3.19, "r2scan_rvv10_gap_without_spin_orbit_coupling_eV": 2.51, "spin_orbit_coupling_included": true, "bare_ionisation_energy_eV": 6.63, "bare_electron_affinity_eV": 3.44}, "film": {"formula": "MoS2", "space_group": "P6_3/mmc", "lattice_lengths_A": [3.175, 3.175, 12.402], "face": "(0001)", "cells_in_the_ending": 1, "outer_planes_before_relaxing": "S, Mo at 1.6 Å", "on_the_relaxed_bare_face": "each element's outermost atom lies at a depth of 0.0 Å for S and 1.5 Å for Mo", "note": "The lattice lengths are the unstrained crystal's, and the bare levels the strained film's.", "hse06_gap_eV": 1.45, "r2scan_rvv10_gap_without_spin_orbit_coupling_eV": 1.01, "spin_orbit_coupling_included": true, "bare_ionisation_energy_eV": 5.84, "bare_electron_affinity_eV": 4.4}, "fit": "11 cells of MoS₂(0001) on 3 of AgAlS₂(101), with [1-100] along [010], in 100.6 Å² and 228 atoms; the film is strained by +3.8% and +1.0% in the plane and −0.7% along its normal", "values": {"valence_offset_eV": 0.47, "conduction_offset_eV": -1.27, "work_of_separation_J_per_m2": 0.31, "shortest_distance_across_A": 2.72, "interface_dipole_eV": -0.32, "alignment": "straddling (type I), with the lower conduction edge in MoS₂ and the higher valence edge in MoS₂"}, "standard_errors": {}, "definitions": {"valence_offset_eV": "The film's valence edge less the substrate's.", "conduction_offset_eV": "The film's conduction edge less the substrate's.", "work_of_separation_J_per_m2": "The energy to part the interface into two relaxed slabs, with the film still strained.", "shortest_distance_across_A": "The shortest distance between an atom of the substrate and one of the film.", "interface_dipole_eV": "How far joining raises the film's levels against the substrate's, from where a common vacuum level puts them."}, "search": ["the learned potential PET-MAD, with D3's dispersion, relaxed 32 placings of 2 pairs of endings, and has a work of separation of 0.32 J/m² for this one", "AgAlS₂ ends, before relaxing and in one cell of its face, in Ag, S at 0.6 Å, Ag at 1.2 Å, S at 2.1 Å", "MoS₂ ends, before relaxing and in one cell of its face, in S, Mo at 1.6 Å"], "other_endings": ["in the same DFT with AgAlS₂ ending in S, Al at 0.4 Å, S at 1.0 Å, Al at 1.7 Å, which ranks 0.08 J/m² behind: valence offset +1.13 eV, conduction offset −0.62 eV, dipole +0.00 eV and work of separation 0.23 J/m², with a bare ionisation energy of 6.98 eV for AgAlS₂ and S–S nearest across (its joined cell's furthest atom, of Al, moved 0.68 Å)"], "bonding": "shortest distance across 2.72 Å (S–Ag, the film's atom first); contacts within 1.17 times their covalent radii and 0.7 Å of both atoms' shortest: S–Ag 2.0 per nm² at 2.72–2.76 Å", "structure": {"cell_A": [[5.708, 0.0, 0.0], [-2.854, 17.634, 0.0], [0.0, 0.0, 56.0]], "symbols": "S Al S Al S Ag S Ag S Al S Al S Ag S Ag S Al S Al S Ag S Ag S Al S Al S Ag S Ag S Al S Al S Ag S Ag S Al S Al S Ag S Ag S Al S Al S Ag S Ag S Al S Al S Ag S Ag S Al S Al S Ag S Ag S Al S Al S Ag S Ag S Al S Al S Ag S Ag S Al S Al S Ag S Ag S Mo S S Mo S S Mo S S Mo S S Mo S S Mo S S Mo S S Mo S S Mo S S Mo S S Mo S S Mo S S Mo S S Mo S S Mo S S Mo S S Mo S S Mo S S Mo S S Mo S S Mo S S Mo S S Mo S S Mo S S Mo S S Mo S S Mo S S Mo S S Mo S S Mo S S Mo S S Mo S S Mo S S Mo S S Mo S S Mo S S Mo S S Mo S S Mo S S Mo S S Mo S S Mo S S Mo S S Mo S", "substrate_atoms": 96, "positions_from_the_learned_potential_A": [[-1.49, 12.11, 6.6], [3.22, 13.73, 7.61], [-1.62, 15.73, 7.4], [2.83, 17.43, 8.15], [1.32, 13.36, 8.67], [-0.14, 15.34, 9.41], [1.69, 17.01, 10.08], [2.86, 12.95, 10.66], [-1.43, 14.89, 11.54], [2.85, 16.58, 11.95], [1.18, 12.52, 12.57], [-0.0, 14.34, 13.2], [1.43, 16.03, 13.6], [2.85, 12.09, 14.44], [-1.18, 13.91, 15.07], [2.85, 15.72, 15.69], [1.43, 11.78, 16.53], [0.0, 13.48, 16.94], [1.18, 15.29, 17.56], [0.0, 17.11, 18.19], [-1.43, 12.93, 18.59], [2.85, 14.86, 19.43], [-1.18, 16.68, 20.06], [0.03, 12.63, 20.67], [1.43, 14.58, 21.51], [-0.01, 16.24, 21.95], [-1.71, 12.2, 22.47], [2.79, 13.98, 23.22], [-1.49, 15.73, 23.59], [0.22, 12.15, 23.96], [1.95, 13.37, 25.14], [0.04, 14.85, 25.26], [4.21, 0.35, 6.6], [3.22, 1.97, 7.61], [4.09, 3.97, 7.4], [2.83, 5.67, 8.15], [1.32, 1.6, 8.67], [-0.14, 3.59, 9.41], [1.69, 5.25, 10.08], [2.86, 1.19, 10.66], [4.28, 3.14, 11.54], [2.85, 4.83, 11.95], [1.18, 0.77, 12.57], [0.0, 2.58, 13.2], [1.43, 4.28, 13.6], [2.85, 0.34, 14.44], [4.53, 2.15, 15.07], [2.85, 3.97, 15.69], [1.43, 0.03, 16.53], [0.0, 1.72, 16.94], [1.18, 3.54, 17.56], [-0.0, 5.35, 18.19], [4.28, 1.17, 18.59], [2.85, 3.11, 19.43], [4.53, 4.92, 20.06], [-0.01, 0.84, 20.69], [1.42, 2.8, 21.51], [-0.01, 4.48, 21.94], [4.02, 0.44, 22.56], [2.8, 2.25, 23.23], [4.16, 4.05, 23.54], [0.28, 0.39, 24.06], [1.99, 1.74, 25.2], [0.08, 3.16, 25.07], [1.36, 6.23, 6.6], [0.36, 7.85, 7.61], [1.23, 9.85, 7.4], [-0.02, 11.55, 8.15], [4.17, 7.48, 8.67], [2.72, 9.46, 9.41], [-1.16, 11.13, 10.08], [0.01, 7.07, 10.66], [1.43, 9.01, 11.54], [0.0, 10.71, 11.95], [4.03, 6.64, 12.57], [2.85, 8.46, 13.2], [-1.43, 10.15, 13.6], [-0.0, 6.21, 14.44], [1.68, 8.03, 15.07], [-0.0, 9.85, 15.69], [4.28, 5.91, 16.53], [2.85, 7.6, 16.94], [4.03, 9.42, 17.56], [2.85, 11.23, 18.19], [1.43, 7.05, 18.59], [0.0, 8.99, 19.43], [1.68, 10.8, 20.06], [2.86, 6.74, 20.69], [4.3, 8.68, 21.51], [2.85, 10.34, 21.93], [1.14, 6.32, 22.53], [-0.05, 8.12, 23.25], [1.39, 9.86, 23.58], [3.06, 6.39, 24.06], [-0.91, 7.63, 25.2], [3.02, 9.28, 25.34], [4.1, 8.68, 49.4], [3.14, 7.08, 47.87], [4.1, 8.68, 46.33], [3.13, 7.08, 43.29], [4.09, 8.68, 41.75], [3.13, 7.08, 40.22], [4.09, 8.68, 37.13], [3.13, 7.07, 35.6], [4.09, 8.68, 34.06], [3.12, 7.07, 31.03], [4.09, 8.67, 29.49], [3.11, 7.06, 27.97], [-1.61, 11.89, 49.4], [3.14, 10.28, 47.87], [-1.61, 11.89, 46.33], [3.13, 10.28, 43.29], [-1.62, 11.89, 41.75], [3.13, 10.28, 40.22], [-1.62, 11.88, 37.13], [3.13, 10.28, 35.6], [-1.62, 11.88, 34.06], [3.13, 10.28, 31.02], [-1.61, 11.88, 29.5], [3.12, 10.27, 27.94], [1.24, 10.28, 49.4], [0.28, 8.68, 47.87], [1.24, 10.28, 46.33], [0.28, 8.68, 43.29], [1.24, 10.28, 41.75], [0.28, 8.68, 40.22], [1.24, 10.28, 37.13], [0.28, 8.68, 35.6], [1.23, 10.28, 34.06], [0.27, 8.68, 31.03], [1.23, 10.28, 29.49], [0.29, 8.68, 27.97], [-1.61, 15.09, 49.4], [3.14, 13.49, 47.87], [-1.61, 15.09, 46.33], [3.13, 13.49, 43.29], [-1.62, 15.09, 41.75], [3.13, 13.49, 40.22], [-1.62, 15.09, 37.13], [3.13, 13.49, 35.6], [-1.62, 15.09, 34.06], [3.13, 13.48, 31.04], [-1.63, 15.1, 29.52], [3.15, 13.5, 27.99], [1.24, 13.49, 49.4], [0.28, 11.89, 47.87], [1.24, 13.49, 46.33], [0.28, 11.89, 43.29], [1.24, 13.49, 41.75], [0.28, 11.89, 40.22], [1.24, 13.49, 37.13], [0.28, 11.88, 35.6], [1.23, 13.49, 34.06], [0.28, 11.88, 31.03], [1.24, 13.48, 29.5], [0.28, 11.88, 27.96], [1.24, 0.66, 49.4], [-2.57, 16.7, 47.87], [1.24, 0.67, 46.33], [-2.57, 16.7, 43.29], [1.24, 0.66, 41.75], [-2.57, 16.7, 40.22], [1.24, 0.66, 37.13], [-2.58, 16.69, 35.6], [1.23, 0.66, 34.06], [-2.58, 16.7, 31.05], [1.23, 0.66, 29.51], [-2.58, 16.7, 27.97], [1.24, 16.7, 49.4], [0.28, 15.09, 47.87], [1.24, 16.7, 46.33], [0.28, 15.09, 43.29], [1.24, 16.7, 41.75], [0.28, 15.09, 40.22], [1.24, 16.69, 37.13], [0.28, 15.09, 35.6], [1.23, 16.69, 34.06], [0.28, 15.09, 31.03], [1.24, 16.7, 29.52], [0.26, 15.1, 27.97], [1.24, 3.87, 49.4], [0.28, 2.27, 47.87], [1.24, 3.87, 46.33], [0.28, 2.27, 43.29], [1.24, 3.87, 41.75], [0.28, 2.27, 40.22], [1.24, 3.87, 37.13], [0.28, 2.27, 35.6], [1.23, 3.87, 34.06], [0.27, 2.27, 31.04], [1.22, 3.87, 29.5], [0.24, 2.27, 27.99], [4.1, 2.27, 49.4], [3.14, 0.66, 47.87], [4.1, 2.27, 46.33], [3.13, 0.66, 43.29], [4.09, 2.27, 41.75], [3.13, 0.67, 40.22], [4.09, 2.26, 37.13], [3.13, 0.66, 35.6], [4.09, 2.26, 34.06], [3.12, 0.66, 31.05], [4.07, 2.27, 29.52], [3.14, 0.66, 27.99], [1.24, 7.08, 49.4], [0.28, 5.47, 47.87], [1.24, 7.08, 46.33], [0.28, 5.47, 43.29], [1.24, 7.08, 41.75], [0.28, 5.48, 40.22], [1.24, 7.07, 37.13], [0.28, 5.47, 35.6], [1.23, 7.07, 34.06], [0.26, 5.48, 31.04], [1.22, 7.07, 29.5], [0.27, 5.47, 27.96], [4.1, 5.47, 49.4], [3.14, 3.87, 47.87], [4.1, 5.47, 46.33], [3.13, 3.87, 43.29], [4.09, 5.47, 41.75], [3.13, 3.87, 40.22], [4.09, 5.47, 37.13], [3.13, 3.87, 35.6], [4.09, 5.47, 34.06], [3.12, 3.88, 31.04], [4.08, 5.47, 29.5], [3.12, 3.86, 27.96]], "relaxed_positions_A": [[-1.49, 12.11, 6.6], [3.22, 13.73, 7.61], [-1.62, 15.73, 7.4], [2.83, 17.43, 8.15], [1.32, 13.36, 8.67], [-0.14, 15.34, 9.41], [1.69, 17.01, 10.08], [2.86, 12.95, 10.66], [-1.43, 14.89, 11.54], [2.85, 16.58, 11.95], [1.18, 12.52, 12.57], [0.0, 14.34, 13.2], [1.43, 16.03, 13.6], [2.85, 12.09, 14.44], [-1.18, 13.91, 15.07], [2.85, 15.72, 15.69], [1.43, 11.78, 16.53], [0.0, 13.48, 16.94], [1.18, 15.29, 17.56], [0.0, 17.11, 18.19], [-1.43, 12.93, 18.59], [2.85, 14.86, 19.43], [-1.18, 16.68, 20.06], [0.03, 12.64, 20.67], [1.43, 14.59, 21.52], [-0.01, 16.25, 21.94], [-1.72, 12.21, 22.47], [2.8, 13.99, 23.23], [-1.48, 15.74, 23.6], [0.18, 12.13, 23.98], [1.95, 13.35, 25.14], [0.05, 14.84, 25.27], [4.21, 0.35, 6.6], [3.22, 1.97, 7.61], [4.09, 3.97, 7.4], [2.83, 5.67, 8.15], [1.32, 1.6, 8.67], [-0.14, 3.59, 9.41], [1.69, 5.25, 10.08], [2.86, 1.19, 10.66], [4.28, 3.14, 11.54], [2.85, 4.83, 11.95], [1.18, 0.77, 12.57], [0.0, 2.58, 13.2], [1.43, 4.28, 13.6], [2.85, 0.34, 14.44], [4.53, 2.15, 15.07], [2.85, 3.97, 15.69], [1.43, 0.03, 16.53], [0.0, 1.72, 16.94], [1.18, 3.54, 17.56], [0.0, 5.35, 18.19], [4.28, 1.17, 18.59], [2.85, 3.11, 19.43], [4.53, 4.92, 20.06], [-0.01, 0.85, 20.69], [1.42, 2.8, 21.52], [-0.01, 4.48, 21.93], [4.01, 0.44, 22.56], [2.81, 2.26, 23.23], [4.17, 4.06, 23.56], [0.25, 0.38, 24.07], [1.99, 1.73, 25.2], [0.07, 3.13, 25.07], [1.36, 6.23, 6.6], [0.36, 7.85, 7.61], [1.23, 9.85, 7.4], [-0.02, 11.55, 8.15], [4.17, 7.48, 8.67], [2.72, 9.46, 9.41], [-1.16, 11.13, 10.08], [0.01, 7.07, 10.66], [1.43, 9.01, 11.54], [0.0, 10.71, 11.95], [4.03, 6.64, 12.57], [2.85, 8.46, 13.2], [-1.43, 10.15, 13.6], [0.0, 6.21, 14.44], [1.68, 8.03, 15.07], [0.0, 9.85, 15.69], [4.28, 5.91, 16.53], [2.85, 7.6, 16.94], [4.03, 9.42, 17.56], [2.85, 11.23, 18.19], [1.43, 7.05, 18.59], [0.0, 8.99, 19.43], [1.68, 10.8, 20.06], [2.86, 6.74, 20.69], [4.3, 8.69, 21.53], [2.85, 10.35, 21.93], [1.14, 6.32, 22.53], [-0.04, 8.13, 23.25], [1.4, 9.87, 23.6], [3.03, 6.38, 24.07], [-0.91, 7.61, 25.2], [3.02, 9.27, 25.36], [4.13, 8.68, 49.47], [3.17, 7.08, 47.94], [4.13, 8.68, 46.4], [3.17, 7.08, 43.35], [4.12, 8.68, 41.82], [3.17, 7.08, 40.28], [4.12, 8.68, 37.2], [3.17, 7.07, 35.66], [4.12, 8.68, 34.13], [3.12, 7.08, 31.02], [4.09, 8.67, 29.48], [3.11, 7.07, 27.97], [-1.58, 11.89, 49.47], [3.17, 10.28, 47.94], [-1.58, 11.89, 46.4], [3.17, 10.28, 43.35], [-1.58, 11.89, 41.82], [3.17, 10.28, 40.28], [-1.58, 11.88, 37.2], [3.17, 10.28, 35.66], [-1.59, 11.88, 34.13], [3.13, 10.27, 31.01], [-1.61, 11.88, 29.49], [3.13, 10.27, 27.93], [1.28, 10.28, 49.47], [0.32, 8.68, 47.94], [1.27, 10.28, 46.4], [0.31, 8.68, 43.35], [1.27, 10.28, 41.82], [0.31, 8.68, 40.28], [1.27, 10.28, 37.2], [0.31, 8.68, 35.66], [1.27, 10.28, 34.13], [0.27, 8.68, 31.02], [1.23, 10.28, 29.49], [0.28, 8.69, 27.96], [-1.58, 15.09, 49.47], [3.17, 13.49, 47.94], [-1.58, 15.09, 46.4], [3.17, 13.49, 43.35], [-1.58, 15.09, 41.82], [3.17, 13.49, 40.28], [-1.58, 15.09, 37.2], [3.17, 13.49, 35.66], [-1.59, 15.09, 34.13], [3.13, 13.48, 31.04], [-1.62, 15.09, 29.52], [3.15, 13.5, 27.99], [1.28, 13.49, 49.47], [0.32, 11.89, 47.94], [1.27, 13.49, 46.4], [0.31, 11.89, 43.35], [1.27, 13.49, 41.82], [0.31, 11.89, 40.28], [1.27, 13.49, 37.2], [0.31, 11.88, 35.66], [1.27, 13.49, 34.13], [0.28, 11.88, 31.02], [1.24, 13.49, 29.49], [0.28, 11.89, 27.95], [1.28, 0.66, 49.47], [-2.54, 16.69, 47.94], [1.27, 0.66, 46.4], [-2.54, 16.69, 43.35], [1.27, 0.66, 41.82], [-2.54, 16.7, 40.28], [1.27, 0.66, 37.2], [-2.54, 16.69, 35.66], [1.27, 0.66, 34.13], [-2.58, 16.7, 31.05], [1.23, 0.66, 29.5], [-2.58, 16.69, 27.97], [1.28, 16.7, 49.47], [0.32, 15.09, 47.94], [1.27, 16.7, 46.4], [0.31, 15.09, 43.35], [1.27, 16.7, 41.82], [0.31, 15.09, 40.28], [1.27, 16.69, 37.2], [0.31, 15.09, 35.66], [1.27, 16.69, 34.13], [0.28, 15.08, 31.03], [1.23, 16.69, 29.52], [0.26, 15.1, 27.97], [1.28, 3.87, 49.47], [0.32, 2.27, 47.94], [1.27, 3.87, 46.4], [0.31, 2.27, 43.35], [1.27, 3.87, 41.82], [0.31, 2.27, 40.28], [1.27, 3.87, 37.2], [0.31, 2.26, 35.66], [1.27, 3.87, 34.13], [0.27, 2.27, 31.03], [1.22, 3.87, 29.5], [0.24, 2.27, 27.98], [4.13, 2.27, 49.47], [3.17, 0.66, 47.94], [4.13, 2.27, 46.4], [3.17, 0.66, 43.35], [4.12, 2.27, 41.82], [3.17, 0.67, 40.28], [4.12, 2.26, 37.2], [3.17, 0.66, 35.66], [4.12, 2.26, 34.13], [3.12, 0.66, 31.05], [4.07, 2.27, 29.51], [3.13, 0.65, 27.99], [1.28, 7.08, 49.47], [0.32, 5.47, 47.94], [1.27, 7.08, 46.4], [0.31, 5.47, 43.35], [1.27, 7.08, 41.82], [0.31, 5.47, 40.28], [1.27, 7.07, 37.2], [0.31, 5.47, 35.66], [1.27, 7.07, 34.13], [0.26, 5.47, 31.02], [1.22, 7.07, 29.49], [0.27, 5.46, 27.95], [4.13, 5.47, 49.47], [3.17, 3.87, 47.94], [4.13, 5.47, 46.4], [3.17, 3.87, 43.35], [4.12, 5.47, 41.82], [3.17, 3.87, 40.28], [4.12, 5.47, 37.2], [3.17, 3.87, 35.66], [4.12, 5.47, 34.13], [3.11, 3.88, 31.03], [4.08, 5.47, 29.49], [3.12, 3.86, 27.96]], "largest_force_eV_per_A": 0.04}, "run_times": ["structure search with the learned potential PET-MAD and D3 (228 atoms): 364 s on 16 vCPUs (AMD EPYC).", "r²SCAN+rVV10 potentials and edges of a bulk crystal in our DFT code, 2 runs (6 to 8 atoms): 5 s each on 16 vCPUs (AMD EPYC, Intel Xeon).", "HSE06 band edges of a bulk crystal in our DFT code, 2 runs (6 to 8 atoms): 6 to 9 s each on 16 vCPUs (AMD EPYC).", "r²SCAN+rVV10 relaxation of a slab in our DFT code, 5 runs (96 to 228 atoms): 120 to 819 s each on 16 vCPUs (AMD EPYC).", "r²SCAN+rVV10 single point of a slab in our DFT code, 5 runs (96 to 228 atoms): 33 to 373 s each on 16 vCPUs (AMD EPYC)."]}